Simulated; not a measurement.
{"property": "how strain changes a point defect's energies", "host": "wurtzite AlN", "formula": "AlN", "defect": "C on a site of N paired with a vacancy of N", "symbol": "C_N–v_N", "method": "Plane-wave PAW DFT, in a supercell of 300 sites with one k-point at Γ, Gaussian smearing of 0.01 eV and no symmetry, at 0 K and without vibrations, dispersion or spin–orbit coupling. Each charge starts from its own lowest site, structure and spin, which a search of many sites, rebonded shapes and random moves had found in r²SCAN and HSE06, without strain and with an older build. HSE06 relaxed the atoms to 0.005 eV/Å without strain, and to 0.01 at each strain of the series. DD-r²SCAN and r²SCAN each moved the atoms again, without strain. Each method has its own lattice and elastic constants, and its cutoff's middle is 510 eV in HSE06, 570 eV in DD-r²SCAN and 570 eV in r²SCAN. DD-r²SCAN is a dielectric-dependent global hybrid on r²SCAN, whose 23.6% of exact exchange is the inverse of r²SCAN's optical permittivity. G₀W₀ gives only the slope of the host's gap, on r²SCAN's orbitals and lattice and among 6×6×2 k-points, and warned that its gap or screening isn't converged. Each relaxed cell was searched for lower electronic states, with an open shell's net spin held. A strained one starts from the unstrained structure and magnetic order, so another form may come lower under strain. Dipoles come from the stress less the perfect supercell's, averaged over the defect's own symmetry. Charged formation energies have Kumagai and Oba's correction, with r²SCAN's static permittivity and its slope in the strain. Their dipoles take the band edge's own slope, in place of the program's estimated offset.", "known_error": "Against measurements, and as a share of their mean size, HSE06 missed the volumes of 12 dopants in Si, Ge, GaAs and diamond by 20% on average, the pressure shifts of 16 levels in Si, Ge, GaAs and InP by 19%, and the traceless dipoles of 6 defects in Si and diamond by 26%, with every clear sign right. Most of those levels' shifts are largely the band's own. No other host was checked, and so no oxide or nitride.", "definitions": "Strain and stress are positive in tension. The conventional cell's a lies along x and its b in the plane of x and y, and tensors are listed as xx, yy, zz, yz, xz and xy. The elastic dipole is minus the formation energy's slope in the strain, with the atoms' chemical potentials fixed. The relaxation volume is that energy's slope in the pressure, where 1 Å³ is 6.24 meV/GPa. It's the crystal's change of volume at a fixed number of sites. An atom's listed neighbours are only its nearest, and may leave out bonds that are over about a tenth longer. So these volumes and the series leave out the new site that a vacancy's atom may take elsewhere, which its formation volume and enthalpy would include. A charged defect's values depend on where its electrons go, and have the Fermi level tied to the valence band's top unless they name the conduction band. Where a strain splits either edge, dipoles and slopes take its mean, while the series takes the highest valence state and the lowest conduction one. Under biaxial strain the crystal is a film on the named plane with a free face, and under uniaxial stress a bar along the named direction with free sides, both by linear elasticity. Slopes are for the printed orientation under each equivalent plane or direction. The series takes at each sign the one that lowers the energy most, as if the defect could turn. Each charge is oriented and turned by itself, so the difference of two charges' printed slopes needn't be a level's. The values hold only for the printed form and its copies under the host's symmetry. Any form on an unlike site or along an unlike bond (basal instead of along c, or the reverse) wasn't strained, though it can lie close in energy and have slopes of the other sign.", "notes": ["By the search it can also take the charge -2, -1 and +3, at which it wasn't strained."], "host_crystal": {"space_group": "P6_3mc", "a_b_c_Å": {"HSE06": [3.105, 3.105, 4.968], "DD-r²SCAN": [3.094, 3.094, 4.951], "r²SCAN": [3.107, 3.107, 4.979]}, "volume_per_atom_Å3": {"HSE06": 10.37, "DD-r²SCAN": 10.26, "r²SCAN": 10.41}, "bulk_modulus_GPa": {"HSE06": 212, "DD-r²SCAN": 220, "r²SCAN": 210}, "elastic_constants_in_HSE06_GPa": {"C11": 406, "C12": 140, "C13": 110, "C33": 381, "C44": 123, "C66": 133}, "band_gap_eV": {"HSE06": 5.62, "DD-r²SCAN": 6.79, "r²SCAN": 4.91}, "gap_under_pressure_meV_per_GPa": {"HSE06": 43.7, "DD-r²SCAN": 43.8, "r²SCAN": 42.1, "G₀W₀": 47.5}, "dipole_to_add_per_unit_charge_for_the_conduction_band_in_HSE06_eV": [12.2, 12.2, 4.4, 0.0, 0.0, 0.0]}, "states": [{"charge": 2, "net_spin_μB": 0, "structure_in_HSE06": {"point_group_within_0.1_Å": "m", "in_words": "One C has 4 Al at 1.85 to 1.95 Å, and lies on a site of N, which in the perfect crystal has 4 neighbours at a mean 1.89 Å. A site of N, which in the perfect crystal has 4 neighbours at a mean 1.89 Å, is empty, with 3 Al at 2.28 to 2.30 Å and 1 Al at 2.62 Å from its middle. The host's other largest moves are Al by 0.72 Å, Al by 0.42 Å, Al by 0.42 Å and Al by 0.39 Å.", "nearest_atoms_Å": ["C 0.75 -0.43 1.23", "Al 1.13 -0.65 -0.56", "Al -0.79 0.45 1.88", "Al 0.78 -2.27 1.85", "Al 2.36 0.46 1.85", "Al -2.63 -0.66 -0.48", "Al -0.74 2.61 -0.48", "Al -0.74 0.43 -3.85"]}, "Bader_charges_and_volumes_in_HSE06": "C -3.00 e and 21.8 Å³; the perfect host's Al +2.48 e and 3.7 Å³; the perfect host's N -2.48 e and 17.0 Å³", "elastic_dipole_eV": {"HSE06": [11.9, 11.1, 21.8, 1.6, -2.7, -0.6], "DD-r²SCAN": [12.3, 11.6, 22.1, 1.7, -2.9, -0.7], "r²SCAN": [11.8, 11.2, 21.9, 1.6, -2.8, -0.6]}, "relaxation_volume_Å3": {"HSE06": 11.6, "DD-r²SCAN": 11.5, "r²SCAN": 11.8}, "relaxation_volume_with_the_Fermi_level_at_the_conduction_band_Å3": {"HSE06": 25.6, "DD-r²SCAN": 25.5, "r²SCAN": 25.3}, "slopes_of_the_formation_energy": {"meV_per_%_of_biaxial_strain": {"(0 0 1)": {"HSE06": -105, "DD-r²SCAN": -114, "r²SCAN": -109}}, "meV_per_%_of_strain_under_uniaxial_stress": {"[1 0 0], [0 1 0]": {"HSE06": -42, "DD-r²SCAN": -45, "r²SCAN": -43}, "[1 1 0]": {"HSE06": -28, "DD-r²SCAN": -31, "r²SCAN": -31}}}}, {"charge": 1, "net_spin_μB": 1, "structure_in_HSE06": {"point_group_within_0.04_Å": "m", "in_words": "One C has 4 Al at 1.85 to 1.99 Å, and lies on a site of N, which in the perfect crystal has 4 neighbours at a mean 1.89 Å. A site of N, which in the perfect crystal has 4 neighbours at a mean 1.89 Å, is empty, with 3 Al at 2.05 to 2.07 Å and 1 Al at 2.23 Å from its middle. The host's other largest moves are Al by 0.33 Å. The largest moments, in μB, are 0.17 on Al, 0.17 on Al, 0.12 on Al and 0.10 on C.", "nearest_atoms_Å": ["C -0.78 0.45 -1.18", "Al 0.82 -0.47 -1.05", "Al -0.77 2.29 -0.70", "Al -2.37 -0.48 -0.70", "Al -0.79 0.45 -3.17", "Al -0.94 0.54 1.70", "Al 2.48 0.54 1.82", "Al 0.78 -2.42 1.82"]}, "Bader_charges_and_volumes_in_HSE06": "C -3.01 e and 20.9 Å³", "elastic_dipole_eV": {"HSE06": [7.8, 7.1, 9.4, 1.0, -1.7, -0.6], "DD-r²SCAN": [8.3, 7.5, 9.4, 1.0, -1.8, -0.6], "r²SCAN": [7.8, 7.1, 9.5, 1.0, -1.8, -0.6]}, "relaxation_volume_Å3": {"HSE06": 6.2, "DD-r²SCAN": 6.2, "r²SCAN": 6.3}, "relaxation_volume_with_the_Fermi_level_at_the_conduction_band_Å3": {"HSE06": 13.2, "DD-r²SCAN": 13.2, "r²SCAN": 13.0}, "slopes_of_the_formation_energy": {"meV_per_%_of_biaxial_strain": {"(0 0 1)": {"HSE06": -95, "DD-r²SCAN": -105, "r²SCAN": -97}}, "meV_per_%_of_strain_under_uniaxial_stress": {"[1 0 0], [0 1 0]": {"HSE06": -38, "DD-r²SCAN": -42, "r²SCAN": -39}, "[1 1 0]": {"HSE06": -25, "DD-r²SCAN": -28, "r²SCAN": -26}}}}, {"charge": 0, "net_spin_μB": 0, "structure_in_HSE06": {"point_group_within_0.1_Å": "m", "in_words": "One C has 4 Al at 1.86 to 1.95 Å, and lies on a site of N, which in the perfect crystal has 4 neighbours at a mean 1.89 Å. A site of N, which in the perfect crystal has 4 neighbours at a mean 1.89 Å, is empty, with 4 Al at 1.90 to 2.03 Å from its middle.", "nearest_atoms_Å": ["C -0.78 0.45 -1.20", "Al 0.80 -0.46 -0.83", "Al -2.35 -0.46 -0.69", "Al -0.78 2.27 -0.69", "Al -0.82 0.47 1.70", "Al 2.35 0.45 1.79", "Al 0.79 -2.26 1.79", "Al -0.78 0.45 -3.15"]}, "Bader_charges_and_volumes_in_HSE06": "C -3.06 e and 20.3 Å³", "elastic_dipole_eV": {"HSE06": [5.2, 4.5, 1.7, 0.5, -0.8, -0.6], "DD-r²SCAN": [5.6, 4.8, 1.7, 0.5, -0.9, -0.6], "r²SCAN": [5.3, 4.6, 1.6, 0.5, -0.8, -0.6]}, "relaxation_volume_Å3": {"HSE06": 2.7, "DD-r²SCAN": 2.8, "r²SCAN": 2.8}, "slopes_of_the_formation_energy": {"meV_per_%_of_biaxial_strain": {"(0 0 1)": {"HSE06": -86, "DD-r²SCAN": -95, "r²SCAN": -89}}, "meV_per_%_of_strain_under_uniaxial_stress": {"[1 0 0], [0 1 0]": {"HSE06": -35, "DD-r²SCAN": -38, "r²SCAN": -36}, "[1 1 0]": {"HSE06": -22, "DD-r²SCAN": -24, "r²SCAN": -23}}}}], "levels": [{"transition": "(+2/+1)", "notes": ["These charges' lowest forms are different centres, on unlike sites, along unlike axes or with their parts exchanged. So this level and its shifts hold only if the defect can move from one to the other."], "above_the_valence_band_eV": {"HSE06": 1.38, "DD-r²SCAN": 1.78, "r²SCAN": 0.75}, "growth_of_its_distance_from_the_valence_band_meV_per_GPa": {"HSE06": -34, "DD-r²SCAN": -33, "r²SCAN": -34}, "growth_of_its_distance_from_the_conduction_band_meV_per_GPa": {"HSE06": 78, "DD-r²SCAN": 77, "r²SCAN": 76}}, {"transition": "(+1/0)", "above_the_valence_band_eV": {"HSE06": 1.45, "DD-r²SCAN": 2.0, "r²SCAN": 0.98}, "growth_of_its_distance_from_the_valence_band_meV_per_GPa": {"HSE06": -21, "DD-r²SCAN": -21, "r²SCAN": -22}, "growth_of_its_distance_from_the_conduction_band_meV_per_GPa": {"HSE06": 65, "DD-r²SCAN": 65, "r²SCAN": 64}}], "agreement_of_the_methods": "Each of the defect's volumes and slopes has 3 methods. Of the 18 that aren't close to zero, they agree on every sign, and their range is a median 6% of the largest size. They agree on the order of the charges' volumes.", "series_in_HSE06": {"hydrostatic_pressure": {"volume_change_%": [-1.5, 0.0, 1.5], "pressure_GPa": [3.27, 0.0, -3.08], "band_gap_eV": [5.761, 5.623, 5.485], "charge_+2": {"change_in_formation_energy_meV": [230, 0, -233], "the_same_at_the_conduction_band_meV": [506, 0, -508], "mean_distance_from_C_to_its_4_nearest_Al_Å": [1.898, 1.906, 1.913], "mean_distance_from_an_empty_site_of_N_to_its_neighbours_Å": [2.349, 2.374, 2.398]}, "charge_+1": {"change_in_formation_energy_meV": [118, 0, -129], "the_same_at_the_conduction_band_meV": [256, 0, -266], "mean_distance_from_C_to_its_4_nearest_Al_Å": [1.906, 1.911, 1.916], "mean_distance_from_an_empty_site_of_N_to_its_neighbours_Å": [2.076, 2.103, 2.13]}, "charge_0": {"change_in_formation_energy_meV": [49, 0, -60], "mean_distance_from_C_to_its_4_nearest_Al_Å": [1.89, 1.898, 1.905], "mean_distance_from_an_empty_site_of_N_to_its_neighbours_Å": [1.915, 1.937, 1.958]}, "(+2/+1)_between_different_centres_above_the_valence_band_eV": [1.264, 1.376, 1.48], "(+1/0)_above_the_valence_band_eV": [1.384, 1.453, 1.522]}, "biaxial_strain_on_(0 0 1)": {"strain_%": [-2.0, -1.0, 0.0, 1.0, 2.0], "stress_GPa": [-10.51, -5.05, 0.0, 4.65, 8.92], "volume_change_per_unit_strain": 1.42, "band_gap_eV": [6.014, 5.84, 5.623, 5.405, 5.189], "rise_of_the_valence_top_beyond_its_mean_slope_meV": [28, -2, 0, -4, -15], "charge_+2": {"change_in_formation_energy_meV": [211, 87, 0, -123, -279], "the_same_at_the_conduction_band_meV": [994, 521, 0, -558, -1146], "mean_distance_from_C_to_its_4_nearest_Al_Å": [1.889, 1.897, 1.906, 1.916, 1.925], "mean_distance_from_an_empty_site_of_N_to_its_neighbours_Å": [2.322, 2.349, 2.374, 2.398, 2.42]}, "charge_+1": {"change_in_formation_energy_meV": [164, 80, 0, -112, -254], "the_same_at_the_conduction_band_meV": [555, 297, 0, -329, -688], "mean_distance_from_C_to_its_4_nearest_Al_Å": [1.886, 1.898, 1.911, 1.924, 1.938], "mean_distance_from_an_empty_site_of_N_to_its_neighbours_Å": [2.066, 2.084, 2.103, 2.123, 2.142]}, "charge_0": {"change_in_formation_energy_meV": [125, 74, 0, -98, -219], "mean_distance_from_C_to_its_4_nearest_Al_Å": [1.875, 1.886, 1.898, 1.91, 1.924], "mean_distance_from_an_empty_site_of_N_to_its_neighbours_Å": [1.907, 1.921, 1.937, 1.953, 1.968]}, "(+2/+1)_between_different_centres_above_the_valence_band_eV": [1.328, 1.369, 1.376, 1.387, 1.4], "(+1/0)_above_the_valence_band_eV": [1.414, 1.448, 1.453, 1.467, 1.489]}, "uniaxial_stress_along_[1 0 0]_unless_another_is_named": {"strain_%": [-1.0, 0.0, 1.0], "stress_GPa": [-3.53, 0.0, 3.35], "volume_change_per_unit_strain": 0.51, "band_gap_eV": [5.698, 5.623, 5.544], "charge_+2": {"direction": ["[1 1 0]", null, "[1 0 0]"], "change_in_formation_energy_meV": [21, 0, -49], "the_same_at_the_conduction_band_meV": [172, 0, -206], "mean_distance_from_C_to_its_4_nearest_Al_Å": [1.903, 1.906, 1.909], "mean_distance_from_an_empty_site_of_N_to_its_neighbours_Å": [2.366, 2.374, 2.383]}, "charge_+1": {"direction": ["[1 1 0]", null, "[1 0 0]"], "change_in_formation_energy_meV": [20, 0, -44], "the_same_at_the_conduction_band_meV": [95, 0, -122], "mean_distance_from_C_to_its_4_nearest_Al_Å": [1.907, 1.911, 1.916], "mean_distance_from_an_empty_site_of_N_to_its_neighbours_Å": [2.096, 2.103, 2.11]}, "charge_0": {"direction": ["[1 1 0]", null, "[1 0 0]"], "change_in_formation_energy_meV": [18, 0, -39], "mean_distance_from_C_to_its_4_nearest_Al_Å": [1.894, 1.898, 1.902], "mean_distance_from_an_empty_site_of_N_to_its_neighbours_Å": [1.93, 1.937, 1.942]}, "(+2/+1)_between_different_centres_above_the_valence_band_eV": [1.375, 1.376, 1.381], "(+1/0)_above_the_valence_band_eV": [1.451, 1.453, 1.457]}}, "run_times": ["HSE06 relaxation and search for lower states of the perfect supercell, in the DFT code (300 atoms): 30 s on one H100.", "HSE06 relaxation and search for lower states, in the DFT code, 3 runs (299 atoms): 31 to 36 s each on one H200.", "HSE06 relaxations and searches for lower states under strain of the perfect supercell, in the DFT code, 4 runs (300 atoms): 50 to 97 s each on one H200.", "HSE06 relaxations and searches for lower states under strain, in the DFT code, 3 runs (299 atoms): 163 to 220 s each on one H200.", "DD-r²SCAN relaxation and search for lower states of the perfect supercell, in the DFT code (300 atoms): 43 s on one H200.", "DD-r²SCAN relaxation and search for lower states, in the DFT code, 3 runs (299 atoms): 39 to 46 s each on one H200.", "r²SCAN relaxation and search for lower states of the perfect supercell, in the DFT code (300 atoms): 66 s on 16 vCPUs (AMD EPYC).", "r²SCAN relaxation and search for lower states, in the DFT code, 3 runs (299 atoms): 111 to 365 s each on 16 vCPUs (AMD EPYC)."]}